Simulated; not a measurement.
{"material": "amorphous Si₆₆La₃₄ oxide", "family": "silicate, aluminate and oxynitride glasses", "design": {"Al": 0, "Mg": 0, "Sr": 0, "La": 34, "Y": 0, "Sc": 0, "Ta": 0, "Ti": 0, "nitrogen": 0}, "nominal_atomic_percent": {"Si": 23.32, "La": 12.01, "O": 64.66}, "method": "One small cell of this glass, which a learned potential quenched from the melt. r²SCAN in the DFT code relaxed the atoms without spin, in a cell whose volume the potential had set, and HSE06 was run on the result. A gap lies between a cell's highest filled and lowest empty levels at Γ, so tail and defect states count. The formation energy is from the elements' crystals and O₂ and N₂ molecules, with no correction. The quench is many orders of magnitude faster than any real melt's, and the glass has no hydrogen or pores, so a deposited film may be denser or lighter. This composition may crystallise or unmix when it is really melted.", "check_against_measurements": "None of these values has been checked against measurements.", "atoms_in_the_cell": {"La": 10, "O": 53, "Si": 19}, "shows_crystalline_order": false, "formation_energy_ev_per_atom": -3.21, "r2scan_gap_ev": 4.85, "hse06_gap_ev": 6.031, "relaxation": {"converged": true, "steps": 5, "energy_change_ev": -0.102, "largest_force_left_ev_per_angstrom": 0.061}, "structure_from_the_learned_potential": {"cubic_cell_side_angstrom": 10.713, "positions_angstrom": {"La": [[2.059, 4.896, 9.802], [7.9, 2.05, 4.892], [6.214, 7.21, 3.304], [6.203, 4.292, 8.495], [9.781, 7.022, 9.453], [5.819, 9.055, 10.181], [1.111, 2.641, 3.996], [3.719, 0.787, 8.042], [10.649, 6.838, 5.831], [4.104, 7.39, 6.621]], "O": [[8.245, 0.399, 7.014], [3.104, 8.703, 0.599], [1.944, 8.074, 5.796], [5.778, 7.03, 0.81], [9.531, 3.711, 4.204], [4.572, 5.099, 10.033], [7.616, 8.874, 2.493], [8.689, 9.994, 0.368], [8.974, 4.311, 1.656], [6.496, 0.616, 0.597], [0.398, 5.766, 0.606], [0.053, 5.049, 8.36], [4.756, 2.21, 1.513], [5.076, 5.665, 5.07], [5.244, 4.742, 1.931], [8.689, 6.74, 7.039], [1.506, 4.173, 5.729], [6.636, 3.68, 6.204], [5.581, 3.189, 3.923], [10.249, 3.223, 10.167], [3.249, 6.203, 1.183], [5.3, 2.397, 9.552], [8.086, 1.336, 9.469], [6.065, 6.568, 7.679], [7.66, 8.19, 8.957], [6.368, 0.434, 5.373], [9.708, 7.765, 1.236], [8.81, 1.81, 1.24], [1.388, 10.55, 6.83], [1.484, 10.314, 4.272], [3.706, 9.925, 6.036], [4.003, 7.943, 3.061], [4.086, 3.423, 6.164], [3.011, 5.481, 7.504], [10.326, 6.011, 3.209], [2.441, 2.978, 8.074], [4.185, 0.266, 10.318], [5.848, 10.473, 7.995], [10.068, 8.832, 4.922], [0.501, 2.833, 1.848], [3.925, 8.452, 8.833], [7.77, 5.633, 3.657], [10.61, 8.553, 7.867], [6.925, 8.701, 6.397], [9.325, 2.748, 7.703], [10.357, 0.439, 8.626], [3.087, 3.464, 3.118], [1.646, 7.251, 9.573], [1.414, 7.614, 2.363], [1.784, 9.888, 9.275], [10.148, 9.971, 2.545], [9.975, 0.899, 4.567], [8.339, 4.782, 9.227]], "Si": [[9.661, 3.952, 8.809], [9.029, 1.199, 8.179], [2.587, 8.524, 9.756], [0.595, 9.955, 8.133], [9.085, 4.881, 3.19], [5.123, 1.464, 0.138], [2.171, 9.682, 5.629], [4.785, 5.767, 0.752], [2.671, 4.027, 6.833], [9.866, 3.07, 1.049], [8.076, 0.785, 0.263], [8.998, 9.167, 1.774], [5.336, 4.091, 5.305], [0.16, 6.739, 1.841], [6.773, 10.339, 6.683], [2.966, 7.68, 1.888], [4.58, 3.382, 2.604], [10.517, 10.142, 4.134], [7.369, 7.521, 7.494]]}}, "structure_relaxed_by_dft": {"cubic_cell_side_angstrom": 10.713, "positions_angstrom": {"La": [[2.072, 4.881, 9.817], [7.9, 2.047, 4.885], [6.213, 7.189, 3.294], [6.199, 4.324, 8.485], [9.786, 7.034, 9.464], [5.807, 9.057, 10.192], [1.117, 2.638, 3.994], [3.718, 0.802, 8.04], [10.612, 6.871, 5.783], [4.093, 7.367, 6.597]], "O": [[8.246, 0.426, 7.012], [3.078, 8.691, 0.6], [1.921, 8.073, 5.78], [5.747, 7.038, 0.809], [9.553, 3.689, 4.183], [4.548, 5.067, 10.05], [7.61, 8.857, 2.489], [8.689, 9.979, 0.381], [8.953, 4.306, 1.654], [6.514, 0.617, 0.587], [0.366, 5.748, 0.595], [0.051, 5.039, 8.375], [4.785, 2.256, 1.479], [5.071, 5.661, 5.065], [5.238, 4.784, 1.959], [8.694, 6.742, 7.062], [1.512, 4.134, 5.751], [6.639, 3.69, 6.2], [5.607, 3.199, 3.911], [10.229, 3.215, 10.171], [3.22, 6.194, 1.171], [5.344, 2.402, 9.523], [8.11, 1.32, 9.483], [6.072, 6.604, 7.692], [7.669, 8.207, 8.974], [6.373, 0.418, 5.366], [9.706, 7.757, 1.247], [8.838, 1.801, 1.254], [1.386, 10.542, 6.821], [1.476, 10.316, 4.278], [3.699, 9.919, 6.034], [3.99, 7.948, 3.05], [4.091, 3.408, 6.149], [3.034, 5.465, 7.509], [10.331, 5.984, 3.198], [2.482, 2.975, 8.089], [4.204, 0.288, 10.321], [5.859, 10.476, 8.009], [10.024, 8.843, 4.903], [0.51, 2.868, 1.837], [3.929, 8.448, 8.853], [7.783, 5.626, 3.669], [10.586, 8.561, 7.871], [6.945, 8.717, 6.406], [9.314, 2.754, 7.723], [10.374, 0.445, 8.616], [3.107, 3.466, 3.116], [1.639, 7.234, 9.546], [1.399, 7.601, 2.358], [1.777, 9.867, 9.267], [10.132, 9.991, 2.556], [9.962, 0.903, 4.582], [8.328, 4.79, 9.233]], "Si": [[9.648, 3.96, 8.826], [9.041, 1.203, 8.182], [2.578, 8.505, 9.757], [0.6, 9.945, 8.118], [9.08, 4.864, 3.189], [5.157, 1.485, 0.114], [2.171, 9.673, 5.625], [4.756, 5.769, 0.754], [2.687, 4.012, 6.836], [9.871, 3.084, 1.058], [8.1, 0.776, 0.278], [8.996, 9.152, 1.787], [5.341, 4.087, 5.298], [0.155, 6.717, 1.833], [6.772, 10.348, 6.688], [2.952, 7.671, 1.89], [4.592, 3.406, 2.609], [10.509, 10.159, 4.14], [7.379, 7.545, 7.508]]}}, "run_times": ["a learned potential's quench at 7 K/ps in LAMMPS, 4 melts to a run, 4 runs (399 atoms): 3,177 to 3,825 s each on 4 vCPUs (AMD EPYC).", "a learned potential's quench of 6 small cells in LAMMPS (82 atoms): 244 s on 4 vCPUs (AMD EPYC).", "r²SCAN relaxation, 6 runs (82 atoms): 22 to 62 s each on 16 vCPUs (AMD EPYC).", "r²SCAN single point, 6 runs (82 atoms): 7 to 12 s each on 16 vCPUs (AMD EPYC).", "HSE06 single point, 6 runs (82 atoms): 16 to 23 s each on 16 vCPUs (AMD EPYC)."]}